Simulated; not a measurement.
{"material": "a (110) superlattice of perovskite SrTiO₃ and LaAlO₃, with 1 and 1 planes of cations in turn, stress-free", "wanted": "its energy against competing phases", "series": ["a (110) superlattice of perovskite SrTiO₃ and another oxide, with 1 and 1 planes of cations in turn, stress-free: that oxide changes", "a (hkl) superlattice of perovskite SrTiO₃ and LaAlO₃, with 1 and 1 planes of cations in turn, stress-free: the layers' plane changes", "a (110) superlattice of perovskite SrTiO₃ and LaAlO₃, stress-free: the number of planes of each changes"], "method": "Plane-wave PAW DFT in VASP 6.6.1 (a patched build, r10), at 0 K and without spin, in a neutral periodic cell, Sr₄La₄Ti₄Al₄O₂₄. It has a cutoff of 600 eV, mostly the GW potentials, a correction for Pulay stress, and 8 k-points, moved a quarter of a step off Γ. The learned potential PET-MAD searched for distortions from 34 shaken starts, and PBEsol relaxed its lowest minimum. Each functional relaxed the atoms and the lattice itself, and went on downhill wherever a vibration at Γ was unstable, alone or with a strain, whose stiffness was taken from the learned potential. So only distortions with this cell's period were tried. Each other phase has its own search and relaxations, in a cell and on a k-mesh of its own. HSE06's energies are for the r²SCAN+rVV10 structures, as PBEsol's on a fine k-mesh plus the hybrid's change from it on a coarse one.", "definitions": "A formula unit is that of the undoped host, SrTiO₃, with its share of any added or missing atoms. Energies have no zero-point or thermal part, and no surfaces. A cell's framework is the bonds of the cations on Ti's sites, up to 1.3 times each one's mean length. The cell counts as its phase while it keeps most of the ideal framework's bonds, gains few others, and keeps roughly its shape, so it may be tilted, distorted, or rebuilt around a dopant. Coordinations are Hoppe's effective ones. Other compounds of these elements, which weren't tried, may lie lower.", "known_errors": ["These energies have no check against measurements for such oxides.", "No superlattice has a check against measurements.", "In four cases, finer k-meshes moved these energies by up to 1.5 meV per formula unit (6% of that difference), and HSE06's by up to 4 meV (1% of that one).", "The learned potential slightly favours polar forms. Of the first 135 cells that were searched again from another seed, two ended lower, by 1 and 4 meV per formula unit. "], "a_formula_unit_could_split_into": {"perovskite SrTiO₃": 0.5, "perovskite LaAlO₃": 0.5}, "its energy over the compounds into which it could split, in meV per formula unit": {"r²SCAN+rVV10": 76.3, "PBEsol": 62.8, "LDA": 59.7, "HSE06": 80.0, "methods_agree_on_the_sign": "yes"}, "each_phase_in_r²SCAN+rVV10": {"perovskite": {"space_group": "Pmma", "a_b_c_A": [3.833, 3.833, 3.853], "volume_per_formula_unit_A3": 56.62, "mean_bond_A_and_coordination": {"Sr": [2.708, 11.3], "La": [2.665, 11.2], "Al": [1.915, 6.0], "Ti": [1.938, 6.0]}, "framework's_bonds": {"ideal": 48, "lost": 0, "new": 0}, "largest_shift_from_an_ideal_site_A": 0.22, "HSE06_gap_eV": 4.18}, "perovskite SrTiO₃": {"space_group": "Cc", "a_b_c_A": [3.899, 3.899, 3.894], "volume_per_formula_unit_A3": 59.2, "mean_bond_A_and_coordination": {"Sr": [2.743, 11.7], "Ti": [1.949, 5.9]}, "framework's_bonds": {"ideal": 24, "lost": 0, "new": 0}, "largest_shift_from_an_ideal_site_A": 0.13, "HSE06_gap_eV": 3.49}, "perovskite LaAlO₃": {"space_group": "Imma", "a_b_c_A": [3.784, 3.775, 3.784], "volume_per_formula_unit_A3": 54.04, "mean_bond_A_and_coordination": {"La": [2.65, 11.4], "Al": [1.896, 6.0]}, "framework's_bonds": {"ideal": 24, "lost": 0, "new": 0}, "largest_shift_from_an_ideal_site_A": 0.18, "HSE06_gap_eV": 5.15}}, "run_times": ["a search with the learned potential PET-MAD, 3 runs (20 to 40 atoms): 97 to 230 s each on 16 vCPUs (AMD EPYC).", "PBEsol relaxation in VASP, 2 runs (40 atoms): 210 to 422 s each on 32 vCPUs (AMD EPYC, Intel Xeon).", "PBEsol forces on displaced atoms in VASP, 2 runs (40 atoms): 1,449 to 1,490 s each on 32 vCPUs (AMD EPYC).", "r²SCAN+rVV10 relaxation in VASP (40 atoms): 1,430 s on 32 vCPUs (AMD EPYC).", "PBEsol permittivity and Born charges by perturbation theory in VASP, 2 runs (40 atoms): 1,533 to 2,196 s each on 32 vCPUs (AMD EPYC, Intel Xeon).", "r²SCAN+rVV10 forces on displaced atoms in VASP, 2 runs (40 atoms): 1,312 to 1,384 s each on 32 vCPUs (AMD EPYC).", "r²SCAN+rVV10 relaxation under constant forces in VASP (40 atoms): 956 s on 32 vCPUs (AMD EPYC).", "r²SCAN+rVV10 levels on a fine mesh in VASP (40 atoms): 676 s on 32 vCPUs (Intel Xeon).", "PBEsol relaxation under constant forces in VASP (40 atoms): 188 s on 32 vCPUs (AMD EPYC).", "PBEsol levels on a fine mesh in VASP, 2 runs (40 atoms): 483 to 513 s each on 32 vCPUs (AMD EPYC).", "LDA relaxation in VASP (40 atoms): 409 s on 32 vCPUs (AMD EPYC).", "LDA forces on displaced atoms in VASP, 2 runs (40 atoms): 189 to 805 s each on 32 vCPUs (AMD EPYC, Intel Xeon).", "LDA permittivity and Born charges by perturbation theory in VASP (40 atoms): 1,901 s on 32 vCPUs (AMD EPYC).", "LDA relaxation under constant forces in VASP (40 atoms): 273 s on 32 vCPUs (AMD EPYC).", "LDA levels on a fine mesh in VASP (40 atoms): 599 s on 32 vCPUs (AMD EPYC).", "HSE06 single point in VASP, 3 runs (20 to 40 atoms): 255 to 836 s each on 32 vCPUs (AMD EPYC).", "dielectric-dependent hybrid single point in VASP (40 atoms): 649 s on 32 vCPUs (AMD EPYC).", "PBEsol relaxation in VASP, 6 runs (20 atoms): 97 to 380 s each on 16 vCPUs (AMD EPYC, Intel Xeon).", "PBEsol forces on displaced atoms in VASP, 4 runs (20 atoms): 868 to 1,289 s each on 16 vCPUs (AMD EPYC, Intel Xeon).", "r²SCAN+rVV10 relaxation in VASP, 3 runs (20 atoms): 293 to 1,237 s each on 16 vCPUs (AMD EPYC).", "PBEsol permittivity and Born charges by perturbation theory in VASP, 2 runs (20 atoms): 805 to 1,308 s each on 16 vCPUs (AMD EPYC).", "r²SCAN+rVV10 forces on displaced atoms in VASP, 5 runs (20 atoms): 537 to 840 s each on 16 vCPUs (AMD EPYC).", "LDA relaxation in VASP, 2 runs (20 atoms): 229 to 856 s each on 16 vCPUs (AMD EPYC).", "LDA forces on displaced atoms in VASP, 3 runs (20 atoms): 135 to 360 s each on 16 vCPUs (AMD EPYC).", "PBEsol levels on a fine mesh in VASP, 2 runs (20 atoms): 130 to 176 s each on 16 vCPUs (AMD EPYC)."]}